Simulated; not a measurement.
{"formula": "LaPt5Sn2", "space_group": "Immm", "property": "plasma frequency and Fermi velocity", "method": {"name": "r²SCAN", "program": "The DFT code and BoltzTraP2 26.3.1", "known_error": "In our tests on 28 metals, its plasma frequencies missed the measured ones by 13% in the median and were mostly too high, most of all in the magnets Fe and FeSn, at 1.7 and 2.6 times the measured."}, "notes": ["BoltzTraP2 interpolated the bands from 560 irreducible k-points. The sums over the Fermi surface are at 300 K, without spin–orbit coupling. The plasma frequency is Drude's, unscreened. All electrons are taken to have one mean free path λ, which isn't calculated. Correlations that make electrons heavier are left out."], "values": {"plasma_frequency_eV": 3.57, "rms_fermi_velocity_1e5_m_per_s": 4.1, "resistivity_times_mean_free_path_1e-16_ohm_m2": 17.8, "lowest_plasma_frequency_eV": 3.51, "highest_plasma_frequency_eV": 3.6, "resistivity_times_mean_free_path_along_best_axis_1e-16_ohm_m2": 16.3, "resistivity_times_mean_free_path_along_worst_axis_1e-16_ohm_m2": 18.8}, "structure": {"cell": {"a": 4.07, "b": 7.138, "c": 10.995}, "sites": [["La", "2a", 0, 0, 0], ["Pt", "2d", 0.5, 0, 0.5], ["Pt", "8l", 0, 0.1984, 0.374], ["Sn", "4j", 0.5, 0, 0.2572]], "relaxed_in": "r²SCAN", "starting_structure": "a guess, made by putting other elements into a known structure and scaling its cell"}, "ground_state": {"method": "r²SCAN", "program": "dft", "energy_above_hull_meV_per_atom": 149, "magnetic_order": "none"}, "notes_on_the_results": {"notes": ["The plasma frequency is 3.60 eV along c, 3.59 along b and 3.51 along a, with a root mean square of 3.57. On their own k-mesh, these sums have 0.58 states per eV and atom at the Fermi level.", "The resistivity times λ is 16.3 × 10⁻¹⁶ Ω m² along a, 18.5 along c and 18.8 along b, with a harmonic mean of 17.8."]}, "run_times": {"this_property": ["r²SCAN single point with band energies (8 atoms, 300 k-points, bands at 98 k-points): 22 s on 4 vCPUs (AMD EPYC).", "r²SCAN single point with band energies, 4 runs (8 atoms, 300 k-points): from 14 s (bands at 221 k-points) to 22 s (bands at 320 k-points) on 16 vCPUs (AMD EPYC), summing to 72 s.", "BoltzTraP2, band interpolation and Boltzmann transport, 3 runs (8 atoms, 5 bands): from 4 s (98 irreducible k-points) to 7 s (560 irreducible k-points) on 4 vCPUs (AMD EPYC), summing to 16 s.", "Together these used 22 vCPU-minutes."]}}